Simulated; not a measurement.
{"formula": "ZrMn4As2", "space_group": "P4_2/mnm", "property": "magnetic ground state among collinear orders", "method": {"name": "r²SCAN", "program": "dft", "known_error": "On metals of V to Ni other than oxides and halides in our tests, it told rightly whether a magnet has a net moment or is an antiferromagnet in 82 of 96, made strong magnets' net moments 14% too large on average, and gave moments to 13 of 22 that have no magnetic order. Its competing phases and elements may have used any of our builds. Put on one zero, their energies agreed within 0.13 meV per atom in nine of ten, but about one magnetic run in fifty ended in another state."}, "notes": ["The moments are spins alone, and a site's is that within a sphere whose radius is about 0.4 of its atom's shortest bond.", "Plain r²SCAN's moments in the antiferromagnetic metals that we tested were about right where the measured ones are large, but 1 to 2 μB too high where those are about 2 μB or less. Plain r²SCAN also gives moments, small or large, to many metals that have no magnetic order.", "r²SCAN's large moments on Mn made several metals' volumes over 5% too large in our tests."], "caution": "Some of these results are doubtful; see the notes after them.", "values": {"magnetic_order": "antiferromagnetic", "kind_of_order_is_decided_in_this_method": true, "net_moment_μB_per_formula_unit": 0.0, "site_moments_μB": {"Mn": [3.04, -3.04]}, "list_of_orders": [{"order": "the ground state's order (spins opposed in none of the Mn–Mn pairs at 2.59 Å, none at 2.63 Å and all at 2.69 Å)", "energy_meV_per_magnetic_atom": -194}, {"order": "spins opposed in none of the Mn–Mn pairs at 2.59 Å, all at 2.63 Å and none at 2.69 Å", "energy_meV_per_magnetic_atom": -135}, {"order": "spins opposed in all of the Mn–Mn pairs at 2.59 Å, none at 2.63 Å and half at 2.69 Å", "energy_meV_per_magnetic_atom": -120}, {"order": "spins opposed in none of the Mn–Mn pairs at 2.59 Å, all at 2.63 Å and all at 2.69 Å", "energy_meV_per_magnetic_atom": -109}, {"order": "parallel spins", "energy_meV_per_magnetic_atom": 0}]}, "structure": {"cell": {"a": 7.303, "c": 3.941}, "sites": [["Zr", "2a", 0, 0, 0], ["Mn", "8i", 0.1499, 0.5953, 0], ["As", "4f", 0.2955, 0.2955, 0]], "relaxed_in": "r²SCAN", "starting_structure": "a guess, made by putting other elements into another crystal's structure, and relaxing or resizing it with learned potentials"}, "ground_state": {"method": "r²SCAN", "program": "dft", "energy_above_hull_meV_per_atom": 88}, "notes_on_the_results": {"notes": ["By their coarse meshes of k-points, the list's energies can be several meV off.", "Spins are parallel out to 2.63 Å, and opposed in all of the Mn–Mn pairs at 2.69 Å. The spins form alternating (001) layers, 2.0 Å apart.", "This is the lowest state found from 44 collinear starts. The list's distances and energies, per Mn, are from rougher runs with fewer k-points, on one structure close to the final one. With the two compared states relaxed and with the full k-points, this state lies 114 meV per Mn below parallel spins. The list leaves out further states, from −42 up."]}}